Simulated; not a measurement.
{"material": "amorphous Ge₁₃Si₁₃As₇Se₆₇", "family": "chalcogenide glasses", "design": {"Ge": 13, "As": 7, "Sb": 0, "Si": 13, "Ga": 0, "chalcogens": {"Se": 100}}, "nominal_atomic_percent": {"Ge": 13, "Si": 13, "As": 7, "Se": 67.0}, "method": "One small cell of this glass, which a learned potential quenched from the melt. r²SCAN-D3 in the DFT code relaxed the atoms without spin, in a cell whose volume the potential had set, and HSE06 was run on the result. A gap lies between a cell's highest filled and lowest empty levels at Γ. The gap without tail states leaves about four orbitals per hundred atoms out of each band. The formation energy is from the elements' crystals, with no correction. The quench is many orders of magnitude faster than any real melt's, and the glass has no hydrogen or pores, so a deposited film may be denser or lighter. This composition may crystallise or unmix when it is really melted. In tests r²SCAN-D3 lowered the potential's resting cells by 20 to 75 meV/atom, so the potential's structures are approximate.", "check_against_measurements": "None of these values has been checked against measurements.", "atoms_in_the_cell": {"As": 6, "Ge": 10, "Se": 53, "Si": 10}, "shows_crystalline_order": false, "formation_energy_ev_per_atom": -0.236, "r2scan_gap_ev": 1.522, "r2scan_gap_without_tail_states_ev": 2.039, "hse06_gap_ev": 2.128, "hse06_gap_without_tail_states_ev": 2.626, "relaxation": {"converged": true, "steps": 19, "energy_change_ev": -1.324, "largest_force_left_ev_per_angstrom": 0.06}, "structure_from_the_learned_potential": {"cubic_cell_side_angstrom": 13.772, "positions_angstrom": {"As": [[2.774, 3.01, 2.228], [11.023, 7.466, 0.375], [6.296, 5.988, 5.898], [9.204, 10.358, 11.128], [13.382, 11.111, 3.584], [9.89, 1.955, 3.666]], "Ge": [[11.423, 5.361, 3.373], [2.488, 7.339, 1.774], [7.568, 10.392, 3.714], [13.762, 11.257, 9.11], [4.044, 4.859, 0.02], [10.633, 13.083, 10.208], [4.664, 11.948, 2.31], [1.185, 8.683, 7.326], [13.005, 1.172, 9.823], [3.893, 10.068, 10.007]], "Se": [[2.821, 9.371, 5.75], [9.455, 4.263, 4.061], [3.617, 12.007, 11.365], [1.813, 4.895, 0.891], [8.431, 9.62, 5.792], [11.328, 11.391, 11.713], [0.396, 7.665, 3.247], [1.843, 12.578, 8.039], [12.441, 7.672, 12.178], [10.082, 2.733, 7.379], [0.662, 0.145, 11.419], [0.372, 6.459, 6.944], [12.103, 13.273, 8.295], [12.601, 10.694, 1.319], [0.104, 3.157, 8.837], [10.985, 1.487, 11.045], [9.203, 1.165, 5.872], [2.547, 11.492, 1.318], [3.129, 5.564, 4.475], [11.653, 5.225, 1.008], [5.92, 3.628, 5.458], [2.529, 2.028, 6.102], [11.129, 11.501, 4.368], [3.937, 5.365, 11.504], [4.718, 8.733, 6.972], [5.193, 10.708, 8.126], [3.609, 1.576, 9.805], [1.717, 1.339, 0.847], [5.482, 8.772, 11.268], [5.26, 6.796, 0.714], [3.938, 0.004, 3.652], [7.772, 1.914, 2.437], [8.182, 2.742, 8.773], [4.915, 2.975, 1.066], [8.881, 9.73, 1.837], [13.115, 10.095, 7.033], [5.28, 9.917, 3.347], [8.518, 6.136, 6.904], [9.919, 13.159, 1.069], [11.019, 7.555, 4.262], [8.514, 4.508, 10.249], [3.47, 4.698, 8.19], [2.184, 8.333, 13.194], [13.308, 4.211, 4.329], [9.95, 8.762, 9.459], [6.252, 12.672, 0.678], [9.08, 6.985, 12.782], [1.858, 8.808, 9.673], [0.14, 13.471, 3.609], [8.513, 12.222, 9.696], [10.734, 5.204, 9.846], [7.682, 12.696, 4.203], [7.109, 6.822, 3.749]], "Si": [[2.308, 2.718, 8.289], [2.057, 13.447, 2.374], [8.857, 7.495, 5.09], [4.155, 7.432, 12.536], [3.73, 3.969, 6.049], [0.871, 6.024, 4.752], [10.56, 11.26, 2.177], [10.53, 7.18, 11.024], [7.882, 13.455, 2.075], [2.412, 13.418, 10.035]]}}, "structure_relaxed_by_dft": {"cubic_cell_side_angstrom": 13.772, "positions_angstrom": {"As": [[3.451, 3.001, 2.161], [11.536, 7.374, 0.139], [6.307, 6.048, 6.061], [8.95, 10.224, 11.531], [13.326, 10.985, 3.724], [10.1, 2.118, 3.108]], "Ge": [[11.493, 5.414, 3.264], [2.908, 7.367, 1.956], [7.55, 10.436, 3.632], [13.719, 11.34, 9.265], [4.266, 4.803, 13.445], [10.585, 12.908, 10.698], [4.681, 12.03, 2.252], [1.092, 8.941, 7.125], [13.0, 1.073, 10.257], [3.913, 10.161, 9.838]], "Se": [[2.705, 9.605, 5.514], [9.517, 4.287, 3.803], [3.789, 12.036, 11.286], [2.289, 4.879, 1.056], [8.339, 9.538, 5.671], [11.265, 10.943, 11.832], [0.595, 7.66, 3.003], [1.701, 12.793, 8.138], [12.259, 7.005, 11.614], [10.468, 2.778, 6.946], [0.75, 13.745, 11.659], [0.125, 6.801, 6.74], [11.952, 13.272, 8.726], [12.623, 10.773, 1.362], [13.765, 3.038, 9.174], [11.085, 1.256, 11.67], [10.442, 1.106, 5.377], [2.491, 11.758, 1.365], [3.107, 5.572, 4.603], [11.956, 5.155, 0.934], [5.791, 3.667, 5.905], [2.398, 2.052, 6.267], [11.065, 11.493, 4.373], [3.703, 5.549, 11.317], [4.612, 8.931, 6.667], [5.199, 10.783, 7.96], [3.602, 1.671, 9.906], [1.514, 1.697, 1.717], [5.42, 8.85, 11.149], [5.63, 6.67, 0.258], [4.1, 13.691, 3.865], [7.795, 1.995, 2.332], [8.709, 2.181, 8.494], [4.939, 2.643, 0.19], [8.843, 9.838, 1.746], [12.975, 10.302, 7.133], [5.309, 9.883, 3.046], [8.623, 6.13, 6.78], [9.924, 13.218, 1.067], [10.887, 7.622, 3.953], [7.909, 4.16, 9.362], [2.944, 4.846, 8.247], [2.279, 8.304, 13.474], [13.304, 4.331, 4.402], [9.191, 8.581, 9.721], [6.204, 12.826, 0.597], [9.185, 7.348, 13.201], [1.969, 8.831, 9.408], [0.151, 13.329, 3.939], [8.383, 12.268, 10.253], [10.026, 4.856, 10.339], [7.663, 12.742, 4.132], [6.934, 6.706, 3.784]], "Si": [[2.172, 2.714, 8.48], [2.079, 13.519, 2.779], [8.796, 7.43, 4.916], [4.149, 7.514, 12.472], [3.545, 4.024, 6.221], [0.863, 6.184, 4.686], [10.572, 11.31, 2.154], [10.02, 6.988, 11.115], [7.859, 13.536, 2.007], [2.444, 13.477, 10.124]]}}, "run_times": ["a learned potential's quench at 0.5 K/ps in LAMMPS, 4 melts to a run, 4 runs (400 atoms): 4,997 to 6,865 s each on 4 vCPUs (AMD EPYC).", "a learned potential's quench of 6 small cells in LAMMPS (79 atoms): 202 s on 4 vCPUs (AMD EPYC).", "r²SCAN-D3 relaxation, 6 runs (79 to 83 atoms): 117 to 340 s each on 16 vCPUs (AMD EPYC, Intel Xeon).", "r²SCAN-D3 single point, 6 runs (79 to 83 atoms): 11 to 34 s each on 16 vCPUs (AMD EPYC, Intel Xeon).", "HSE06 single point, 6 runs (79 to 83 atoms): 31 to 62 s each on 16 vCPUs (AMD EPYC, Intel Xeon)."]}